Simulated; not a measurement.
{"formula": "Fr3Sn2Br9", "space_group": "P-3m1", "property": "Bader charges", "method": {"name": "r²SCAN+rVV10, with Bader's analysis of the density", "program": "our DFT code", "known_error": "In our tests on over 100 crystals, our DFT code's and VASP's mean charges of an element differed by 0.01 e in the median, and by about 0.3 e at most, in perchlorates, where our DFT code's match a calculation with all the electrons."}, "notes": ["A Bader charge is not an oxidation state: in a salt it's usually smaller, and in an alloy it also counts how the atoms share the space.", "Our own script averages the atoms' charges, and gives any maximum of the density on a bond between two like atoms of a non-metal or metalloid to those atoms.", "Electrons between the atoms, as in an electride, count as an atom's unless the density has a maximum there.", "The values leave out spin–orbit coupling.", "The remaining notes are on the crystal's structure and ground state.", "Nearly all the compounds of Fr from which the hull is built are copies of like elements' compounds, so a missing competing phase is likelier than usual."], "caution": "The crystal's structure or ground state is in some doubt; see the notes after the results.", "structure": {"cell": {"a": 7.801, "c": 9.588}, "sites": [["Fr", "1a", 0, 0, 0], ["Fr", "2d", "1/3", "2/3", 0.3379], ["Sn", "2d", "1/3", "2/3", 0.8172], ["Br", "3e", 0.5, 0, 0], ["Br", "6i", 0.1688, 0.8312, 0.6677]], "relaxed_in": "r²SCAN+rVV10", "starting_structure": "a guess, made by putting other elements into another crystal's structure, with its cell estimated from like compounds, by learned potentials and a fit to DFT's volumes"}, "values": {"mean_charges_e": {"Fr": 0.87, "Sn": 1.43, "Br": -0.61}, "mean_basin_volumes_Å3": {"Fr": 42.5, "Sn": 17.9, "Br": 37.9}}, "ground_state": {"method": "r²SCAN+rVV10", "program": "our DFT code", "energy_above_hull_meV_per_atom": 10, "magnetic_order": "none"}, "notes_on_the_results": {"notes": ["The remaining notes are on the crystal's structure and ground state.", "The ground state's bands, in r²SCAN+rVV10, touch or overlap only slightly, and that functional can close a real gap."]}, "run_times": {"this_property": ["Our DFT code, r²SCAN+rVV10 single point with Bader charges (14 atoms, 100 k-points): 60 s on 4 vCPUs (Intel Xeon)."]}}